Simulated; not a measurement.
{"formula": "Sc2MoRh5B2", "space_group": "P4/mbm", "property": "Bader charges", "method": {"name": "r²SCAN, with Bader's analysis of the density", "program": "our DFT code", "known_error": "In our tests on over 100 crystals, our DFT code's and VASP's mean charges of an element differed by 0.01 e in the median, and by about 0.3 e at most, in perchlorates, where our DFT code's match a calculation with all the electrons."}, "notes": ["Sites are numbered by element in the order of the structure's list, and are given only where an element's atoms differ by 0.05 e or more.", "A Bader charge is not an oxidation state: in a salt it's usually smaller, and in an alloy it also counts how the atoms share the space.", "Our own script averages the atoms' charges, and gives any maximum of the density on a bond between two like atoms of a non-metal or metalloid to those atoms.", "Electrons between the atoms, as in an electride, count as an atom's unless the density has a maximum there."], "structure": {"cell": {"a": 9.433, "c": 3.045}, "sites": [["Sc", "4g", 0.1763, 0.6763, 0], ["Mo", "2a", 0, 0, 0], ["Rh", "2c", 0, 0.5, 0.5], ["Rh", "8j", 0.0713, 0.223, 0.5], ["B", "4g", 0.3789, 0.8789, 0]], "relaxed_in": "r²SCAN", "starting_structure": "a guess, made by putting other elements into a known structure and scaling its cell"}, "values": {"mean_charges_e": {"Sc": 1.65, "Mo": 0.66, "Rh": -0.75, "B": -0.11}, "charges_of_unlike_sites_e": {"Rh1": -0.59, "Rh2": -0.79}, "mean_basin_volumes_Å3": {"Sc": 10.0, "Mo": 14.8, "Rh": 17.2, "B": 7.4}}, "ground_state": {"method": "r²SCAN", "program": "our DFT code", "energy_above_hull_meV_per_atom": 103, "magnetic_order": "none"}, "run_times": {"this_property": ["Our DFT code, r²SCAN single point with Bader charges (20 atoms, 324 k-points): 35 s on 16 vCPUs (Intel Xeon)."]}}